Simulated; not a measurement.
{"subject": "Segregation of Ta to the (11-23)[1-100] symmetric tilt boundary of Ru (hcp)", "series": ["Guests at the (11-23)[1-100] symmetric tilt boundary of Ru (hcp), in which the guest changes", "Ta at the grain boundaries of Ru (hcp), in which the boundary changes", "Ta at the (11-23)[1-100] symmetric tilt boundary of hcp metals, in which the host changes"], "method": "Plane-wave PAW r²SCAN, at a cutoff of 450 eV, with no spin–orbit coupling, zero-point energy or entropy. The periodic cell has 156 sites and one guest for every 0.83 nm² of the boundary, 9.2 Å from its images. Its size is fixed, and its second boundary, whose atoms are held, is 13.0 Å away. The learned potential PET-MAD proposed forms at the boundary from 23 starts. r²SCAN relaxed 7 of those forms, mostly the likeliest to be lowest. The perfect crystal, in a cell of 96 sites, was searched likewise. The starts had the guest both on sites and in holes, and an atom that it replaces goes to the perfect crystal. A guest beside a vacancy wasn't tried, and a large one may lie lower there. Relaxations ran to 0.015 eV/Å, looser than the program's default, on 4 k-points with a Gaussian smearing of 0.25 eV. Each energy is a single point on 25 k-points, at a smearing of 0.15 eV, with a search for lower electronic states, extrapolated to no smearing. In those the program solves a few k-points and interpolates to the rest, which isn't its default, and the search's trials take a coarser mesh. The other cells' meshes are about as dense. The other methods are such single points on r²SCAN's lowest structures, scaled to their own volume of Ru: PBEsol (360 eV, lengths × 0.9954) and RPBE (360 eV, lengths × 1.0116). Neighbours are an element's atoms up to 1.25 times as far as its nearest. A segregation energy is a form's energy less that of the guest's lowest form in the perfect crystal, so a negative one means that the boundary binds it. Whether the guest would dissolve or precipitate isn't tested.", "known_errors": "In our tests on 14 cases in metals, twice the area moved the lowest segregation energy by 0.04 eV on average (6% of the mean size, and at most 0.20 eV), and the change in the work of separation by 0.05 eV on average (5% of the mean size, and at most 0.39 eV). Harder searches on other potentials found a form over 0.05 eV lower, in the bulk or at the boundary, in none of 40 random cases, and on the faces in 1 of 40.", "lab_check": "This sort missed its lab check, of segregation energies in metals. Differences between guests' enthalpies in one metal were off by 0.43 eV, or 139% of their measured size. The median of three of our higher-energy boundaries stood for a polycrystal. Ours is the lowest site's energy at 0 K, while a measurement is made hot, and averages over many sites.", "clean_boundary": {"method": "r²SCAN", "crystal": "hcp", "disorientation_deg": 87.18, "energy_J_m2": 1.886, "excess_volume_A": 0.29, "work_of_separation_J_m2": 5.13, "roomiest_hole_radius_A": 2.09, "roomiest_hole_radius_in_the_bulk_A": 1.89, "repeat_in_coincidence_cells": 1, "found_by": "A search of 1,621 trials on interatomic potentials, ranked by the learned PET-MAD, varied the grains' slide, the boundary's number of atoms and its repeat, at the crystal's composition. r²SCAN relaxed the lowest candidates, and this is the lowest of those that ended soundly, or the simplest that ties with it."}, "in_the_perfect_crystal": [{"form": "in place of Ru", "r²SCAN": {"site_without_the_guest": {"neighbours": "12 Ru at a mean 2.67 Å", "Voronoi_volume_A3": 13.5}, "guest_to_neighbours_A": {"Ru": [2.68, 2.68, 2.68, 2.68, 2.68, 2.68, 2.74, 2.74, 2.74, 2.74, 2.74, 2.74]}, "guest_Voronoi_volume_A3": 14.0, "largest_move_of_the_host_A": 0.03, "guest_Bader_charge_e": 1.4}}], "at_the_boundary": [{"form": "in place of Ru, on the plane (the roomiest site)", "such_places_per_nm2": 3.63, "r²SCAN": {"site_without_the_guest": {"neighbours": "12 Ru at a mean 2.77 Å", "Voronoi_volume_A3": 15.4}, "guest_to_neighbours_A": {"Ru": [2.69, 2.69, 2.7, 2.7, 2.76, 2.76, 2.83, 2.84, 2.91, 2.91, 2.92, 2.92]}, "guest_Voronoi_volume_A3": 15.9, "largest_move_of_the_host_A": 0.08, "guest_Bader_charge_e": 1.41, "segregation_energy_eV": -0.85}}, {"form": "in place of Ru, 0.6 Å from the plane", "such_places_per_nm2": 7.26, "r²SCAN": {"site_without_the_guest": {"neighbours": "10 Ru at a mean 2.67 Å", "Voronoi_volume_A3": 14.6}, "guest_to_neighbours_A": {"Ru": [2.55, 2.56, 2.58, 2.66, 2.74, 2.75, 2.79, 2.8, 2.88, 2.97, 3.17, 3.17]}, "guest_Voronoi_volume_A3": 15.3, "largest_move_of_the_host_A": 0.16, "guest_Bader_charge_e": 1.37, "segregation_energy_eV": -0.55}}, {"form": "in place of Ru, 1.2 Å from the plane", "such_places_per_nm2": 7.26, "r²SCAN": {"site_without_the_guest": {"neighbours": "10 Ru at a mean 2.65 Å", "Voronoi_volume_A3": 14.2}, "guest_to_neighbours_A": {"Ru": [2.46, 2.61, 2.62, 2.67, 2.68, 2.7, 2.7, 2.76, 2.8, 2.94]}, "guest_Voronoi_volume_A3": 14.9, "largest_move_of_the_host_A": 0.11, "guest_Bader_charge_e": 1.35, "segregation_energy_eV": -0.34}}, {"form": "in place of Ru, 1.7 Å from the plane", "such_places_per_nm2": 7.26, "r²SCAN": {"site_without_the_guest": {"neighbours": "11 Ru at a mean 2.66 Å", "Voronoi_volume_A3": 13.8}, "guest_to_neighbours_A": {"Ru": [2.54, 2.63, 2.64, 2.67, 2.68, 2.68, 2.7, 2.71, 2.72, 2.8, 2.96]}, "guest_Voronoi_volume_A3": 14.6, "largest_move_of_the_host_A": 0.15, "guest_Bader_charge_e": 1.38, "segregation_energy_eV": -0.32}}, {"form": "in place of Ru, 2.6 Å from the plane", "such_places_per_nm2": 7.26, "r²SCAN": {"site_without_the_guest": {"neighbours": "12 Ru at a mean 2.68 Å", "Voronoi_volume_A3": 13.6}, "guest_to_neighbours_A": {"Ru": [2.61, 2.67, 2.67, 2.69, 2.7, 2.71, 2.73, 2.76, 2.77, 2.77, 2.79, 2.82]}, "guest_Voronoi_volume_A3": 14.3, "largest_move_of_the_host_A": 0.09, "guest_Bader_charge_e": 1.38, "segregation_energy_eV": -0.11}}, {"form": "in place of Ru, 2.0 Å from the plane", "such_places_per_nm2": 7.26, "r²SCAN": {"site_without_the_guest": {"neighbours": "11 Ru at a mean 2.68 Å", "Voronoi_volume_A3": 14.2}, "guest_to_neighbours_A": {"Ru": [2.52, 2.59, 2.69, 2.71, 2.74, 2.76, 2.76, 2.77, 2.78, 2.79, 2.84]}, "guest_Voronoi_volume_A3": 14.8, "largest_move_of_the_host_A": 0.09, "guest_Bader_charge_e": 1.37, "segregation_energy_eV": -0.1}}, {"form": "in place of Ru, 3.6 Å from the plane (the tightest site)", "such_places_per_nm2": 7.26, "r²SCAN": {"site_without_the_guest": {"neighbours": "12 Ru at a mean 2.67 Å", "Voronoi_volume_A3": 13.4}, "guest_to_neighbours_A": {"Ru": [2.65, 2.65, 2.67, 2.67, 2.69, 2.7, 2.7, 2.71, 2.71, 2.73, 2.76, 2.76]}, "guest_Voronoi_volume_A3": 13.9, "largest_move_of_the_host_A": 0.07, "guest_Bader_charge_e": 1.39, "segregation_energy_eV": -0.03}}], "lowest_form": {"segregation_energy_eV": {"r²SCAN": -0.85, "PBEsol": -0.92, "RPBE": -0.8}, "agreement": "The methods agree on the sign. In r²SCAN, PBEsol and RPBE the boundary binds the guest. They span 0.12 eV, or 13% of the largest."}, "cohesion": {"method": "The cell is parted at the weakest cut that was found for the clean boundary (others may be as weak) by 13 Å of vacuum, with a dipole correction, and relaxed. The change in the work of separation is the guest's energy on the faces less that in its lowest form at the boundary (Rice and Wang's measure), so a positive one strengthens it and a negative one embrittles it. This is ideal brittle parting, with no plasticity, and it matters only as far as the guest gathers there. r²SCAN relaxed 4 of the potential's forms on the faces.", "lab_check": "This sort passed its lab check, of the sign of a guest's effect on cohesion in metals. Most of those measurements are loose, and the size of the change is unchecked.", "doubts": ["Some of these results are doubtful; see the notes after them."], "with_the_guest_in_its_lowest_form_on_or_just_under_either_face": {"form": "in place of Ru, 1.2 Å beneath the outermost plane of a face, though open to the vacuum", "r²SCAN": {"site_without_the_guest": {"neighbours": "10 Ru at a mean 2.66 Å"}, "guest_to_neighbours_A": {"Ru": [2.57, 2.61, 2.63, 2.69, 2.72, 2.73, 2.74, 2.74, 2.82, 2.83]}, "largest_move_of_the_host_A": 0.1, "guest_Bader_charge_e": 1.36, "change_in_work_function_eV": -0.01, "segregation_energy_eV": -0.54}, "change_in_work_of_separation_eV_per_guest": {"r²SCAN": 0.3, "PBEsol": 0.31, "RPBE": 0.29}, "at_this_coverage": {"r²SCAN": {"J_m2": 0.06, "percent_of_the_clean_work": 1.1}}, "agreement": "The methods agree on the sign. In r²SCAN, PBEsol and RPBE it raises the work of separation of the boundary. They span 0.02 eV, or 6% of the largest."}, "with_the_guest_left_where_that_cut_finds_it": {"form": "in place of Ru, in the outermost plane of a face", "r²SCAN": {"site_without_the_guest": {"neighbours": "6 Ru at a mean 2.59 Å"}, "guest_to_neighbours_A": {"Ru": [2.49, 2.58, 2.59, 2.6, 2.69, 2.73]}, "largest_move_of_the_host_A": 0.08, "guest_Bader_charge_e": 1.05, "change_in_work_function_eV": -0.16, "segregation_energy_eV": -0.27}, "change_in_work_of_separation_eV_per_guest": {"r²SCAN": 0.58, "PBEsol": 0.48, "RPBE": 0.62}, "at_this_coverage": {"r²SCAN": {"J_m2": 0.11, "percent_of_the_clean_work": 2.2}}, "agreement": "The methods agree on the sign. In r²SCAN, PBEsol and RPBE it raises the work of this parting, which isn't the easiest. They span 0.14 eV, or 23% of the largest."}, "notes_on_the_results": {"doubts": ["In r²SCAN, on the faces, the cell without the guest is magnetic, which may be an artefact."]}}, "structure": {"about": "The lowest form at the boundary, relaxed in r²SCAN, in Å, from the guest outwards. The boundary is normal to z.", "cell": [[7.025, -5.884, 0.0], [7.025, 5.884, 0.0], [0.0, 0.0, 26.038]], "atoms": "Ta 0.00 0.00 0.00; Ru 2.24 -0.89 -1.20; Ru -2.24 -0.90 1.20; Ru -1.37 1.60 1.69; Ru 1.37 1.60 -1.69; Ru -0.19 -1.78 -2.10; Ru 0.19 -1.78 2.10; Ru -0.99 0.71 -2.56; Ru 0.99 0.71 2.56; Ru 1.13 2.61 0.60; Ru -1.13 2.62 -0.60; Ru 2.49 -0.91 1.22; Ru -2.50 -0.91 -1.22; Ru 1.20 -3.28 -0.58; Ru -1.20 -3.29 0.58; Ru -1.37 -0.26 3.59; Ru 1.37 -0.26 -3.59; Ru 3.30 1.59 1.69; Ru -3.30 1.59 -1.69; Ru 0.20 3.17 3.08; Ru -0.20 3.17 -3.08; Ru -3.55 2.58 0.59; Ru 3.55 2.59 -0.59; Ru -3.70 0.72 2.57; Ru 3.70 0.72 -2.57; Ru 2.16 -2.71 -3.09; Ru -2.16 -2.72 3.09; Ru 4.69 0.11 0.00; Ru -4.69 0.11 0.00; Ru -0.97 -4.29 -1.69; Ru 0.96 -4.30 1.69; Ru -0.97 -1.16 -4.57; Ru 0.97 -1.16 4.57; Ru -2.52 -2.71 -3.09; Ru 2.52 -2.71 3.09; Ru 3.32 -0.25 3.61; Ru -3.32 -0.25 -3.61; Ru -2.16 2.23 4.09; Ru 2.16 2.23 -4.09; Ru 0.11 5.00 1.21; Ru -0.11 5.00 -1.21; Ru -0.18 1.31 -5.04; Ru 0.18 1.30 5.04; Ru 4.51 -1.75 -2.07; Ru -4.51 -1.75 2.06; Ru 2.52 2.24 4.09; Ru -2.52 2.24 -4.09; Ru -0.17 -3.65 -4.09; Ru 0.17 -3.65 4.09; Ru 4.86 -1.75 2.04; Ru -4.86 -1.75 -2.04; Ru -3.72 -1.17 4.54; Ru 3.72 -1.17 -4.54; Ru -1.38 -2.11 5.54; Ru 1.38 -2.11 -5.54; Ru 5.66 0.71 2.56; Ru -5.66 0.71 -2.56; Ru -2.16 0.36 6.02; Ru 2.16 0.36 -6.02; Ru -2.52 0.37 -6.03; Ru 2.52 0.36 6.03; Ru -1.37 4.71 4.54; Ru 1.37 4.71 -4.55; Ru 0.96 3.77 5.53; Ru -0.96 3.77 -5.53; Ru -3.30 -2.11 -5.54; Ru 3.30 -2.11 5.54; Ru -4.49 1.30 5.05; Ru 4.49 1.30 -5.05; Ru 0.18 -0.56 7.01; Ru -0.17 -0.56 -7.01; Ru 6.06 -0.25 -3.61; Ru -6.06 -0.25 3.61; Ru 4.87 1.30 5.04; Ru -4.87 1.30 -5.04; Ru -1.37 2.84 6.51; Ru 1.37 2.84 -6.51; Ru 0.97 -3.04 6.52; Ru -0.97 -3.04 -6.52; Ru 0.96 1.92 7.50; Ru -0.96 1.92 -7.50; Ru -3.31 2.85 -6.52; Ru 3.31 2.85 6.52; Ru -0.18 -5.52 -6.02; Ru 0.18 -5.52 6.02; Ru -4.50 -0.56 7.00; Ru 4.51 -0.56 -7.00; Ru -2.16 -1.50 7.99; Ru 2.16 -1.50 -7.99; Ru -2.52 -1.50 -7.99; Ru 2.53 -1.50 7.99; Ru -4.86 -0.56 -7.01; Ru 4.86 -0.56 7.00; Ru -3.72 1.92 7.49; Ru 3.72 1.92 -7.49; Ru -1.38 -3.97 7.49; Ru 1.38 -3.96 -7.49; Ru -1.38 0.97 8.48; Ru 1.38 0.97 -8.48; Ru 0.19 4.39 7.99; Ru -0.18 4.39 -7.99; Ru -3.30 0.97 -8.48; Ru 3.31 0.97 8.48; Ru 0.17 -2.43 8.94; Ru -0.17 -2.43 -8.94; Ru 0.97 0.06 9.43; Ru -0.97 0.06 -9.43; Ru -2.17 3.45 8.94; Ru 2.17 3.45 -8.94; Ru -0.96 -4.91 -8.48; Ru 0.97 -4.91 8.48; Ru 2.51 3.45 8.94; Ru -2.51 3.45 -8.94; Ru -3.71 0.06 9.43; Ru 3.72 0.06 -9.43; Ru 0.18 2.51 9.94; Ru -0.18 2.51 -9.94; Ru -1.37 -0.91 10.46; Ru 1.38 -0.91 -10.46; Ru -2.16 -3.37 9.94; Ru 2.17 -3.37 -9.94; Ru -2.52 -3.37 -9.94; Ru 2.52 -3.37 9.94; Ru -5.65 0.06 -9.43; Ru 5.65 0.06 9.43; Ru -3.31 -0.91 -10.46; Ru 3.31 -0.91 10.46; Ru 2.18 1.55 -10.99; Ru -2.17 1.55 10.99; Ru -2.51 1.55 -10.99; Ru 2.51 1.55 10.99; Ru 0.95 -1.79 11.33; Ru -0.94 -1.79 -11.33; Ru 0.97 4.97 10.46; Ru -0.97 4.97 -10.46; Ru -0.17 -4.33 -10.99; Ru 0.17 -4.33 10.99; Ru 0.11 0.70 11.81; Ru -0.11 0.70 -11.81; Ru -3.73 -1.79 11.33; Ru 3.74 -1.79 -11.33; Ru -1.39 4.10 11.33; Ru 1.40 4.10 -11.33; Ru -4.57 0.70 11.81; Ru 4.58 0.70 -11.81; Ru -4.79 0.70 -11.81; Ru 4.80 0.70 11.81; Ru -1.21 -2.80 12.44; Ru 1.21 -2.80 -12.44; Ru 1.14 3.09 12.44; Ru -1.13 3.09 -12.44; Ru -3.47 -2.80 -12.44; Ru 3.48 -2.80 12.44; Ru -2.34 -0.32 13.02; Ru 2.34 -0.32 13.02; Ru 0.00 5.56 13.02"}, "run_times": ["relaxations with the learned potential PET-MAD, which propose the guest's sites, 3 runs (96 to 156 atoms): 83 to 203 s each on 16 vCPUs (AMD EPYC).", "r²SCAN relaxation, 13 runs (96 to 156 atoms): 79 to 699 s each on 8 vCPUs (AMD EPYC, Intel Xeon).", "r²SCAN single point, with a search for lower electronic states, in the DFT code, 2 runs (96 atoms): 659 to 825 s each on 8 vCPUs (AMD EPYC).", "PBEsol stresses of the perfect crystal, for its lattice, in the DFT code (2 atoms): 13 s on 16 vCPUs (AMD EPYC).", "PBEsol single point, with a search for lower electronic states, in the DFT code, 2 runs (96 atoms): 295 to 528 s each on 8 vCPUs (AMD EPYC).", "RPBE stresses of the perfect crystal, for its lattice, in the DFT code (2 atoms): 13 s on 16 vCPUs (AMD EPYC).", "RPBE single point, with a search for lower electronic states, in the DFT code, 2 runs (96 atoms): 255 to 564 s each on 8 vCPUs (AMD EPYC).", "r²SCAN single point, with a search for lower electronic states, in the DFT code, 8 runs (156 atoms): 1,056 to 1,696 s each on 16 vCPUs (AMD EPYC, Intel Xeon).", "PBEsol single point, with a search for lower electronic states, in the DFT code, 5 runs (156 atoms): 25 to 37 s each on one H200.", "RPBE single point, with a search for lower electronic states, in the DFT code, 5 runs (156 atoms): 27 to 47 s each on one H200.", "r²SCAN relaxation, 6 runs (156 atoms): 35 to 128 s each on one H200.", "r²SCAN single point, with a search for lower electronic states, in the DFT code, 3 runs (156 atoms): 213 to 240 s each on one H200."]}